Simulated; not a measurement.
{"subject": "a clean grain boundary", "material": "TiN (rock salt)", "boundary": "Σ3 (112)[1-10] symmetric tilt boundary", "method": "Plane-wave PAW DFT in our DFT code, at 0 K, without vibrations or spin–orbit coupling. The cell is a periodic bicrystal of 60 atoms, with two equivalent boundaries about 13 Å apart. r²SCAN relaxed its atoms (to 0.01 eV/Å, from a shaken start in place of the program's test for saddles) and its third vector, with the other two held at r²SCAN's bulk lattice. The boundary's energy is the bicrystal's excess over the perfect crystal, on the same k-points in the plane. The work of separation is the energy to part one boundary into two faces in 2 times its repeat, so it has no plastic work and no larger reconstruction. The faces are as the cut leaves them, and may keep part of the boundary. They may also be rough, or rebuild within that repeat as they relax. r²SCAN relaxed the faces on a coarser mesh, and their energy is on one as fine as the bicrystal's. The values in PBEsol and RPBE are single points on r²SCAN's structures, scaled evenly to each method's own bulk volume. The bicrystal's mesh has 144 k-points, a Gaussian smearing of 0.15 eV is extrapolated to none, and the smooth cutoff's middle is 510 eV in r²SCAN, 480 eV in PBEsol and 480 eV in RPBE. The search for lower electronic states was on for these energies.", "search": "Potentials only proposed the structures. 555 trials, many with annealing, varied the grains' slide and the boundary's number of atoms, in repeats of up to 4 coincidence cells, at the crystal's own composition. Most ran on the learned potential NEP89, and the learned potential PET-MAD ranked the best. The first two searches, which were independent, ended on the same energy. r²SCAN relaxed 5 candidates, and this is the lowest that ended soundly, or the simplest within 0.003 J/m² plus 0.7% of it. The cut is the weakest that the potential found in 510 trials, in the boundary's own repeat and a larger one. It tried flat and wavy cuts, and others from annealing which side each atom goes to, on a fitted count of broken bonds.", "lab_check": "Our energies of conducting compounds' boundaries have no lab check, as we found no usable measurement.", "our_tests": "These are of samples from all our crystals. Of 62 boundaries searched again, about three times as long and from other seeds, 4 fell by 3 to 5% in energy and no other by over 1%. In 30, grains 1.7 times as thick changed the energy by 1.3% on average (at most 6.5%), and the excess volume by 0.03 Å (10% of its mean). Relaxing 13 again, with no symmetry and the program's own tolerances and test for saddles, left 12 within 0.5%, while one grain of the other transformed. On six, VASP's r²SCAN was within 3% of our DFT code's in the work of separation, and in the energy within 4%, or 0.003 J/m² for a twin of 0.02.", "doubts": ["Its work of separation is an upper bound, as a larger repeat or a further search may find a weaker cut."], "geometry": {"relation": "The upper grain is the lower one turned by 180° about the boundary's normal.", "disorientation_deg": 60, "lower_grain's_directions": {"x": "[1-10]", "y": "[11-1]"}, "r²SCAN_lattice_constants_A": [4.232, 4.232, 4.232], "in_series": ["symmetric tilt about [1-10], at 70.5° (the tilt angle, which is 0° on (001))", "symmetric tilt about [-111], at 60° (the tilt angle, which is 0° on (110))", "the misorientation of the (111) twin, on other planes through [1-10], at 90° (the plane's inclination to (111))"]}, "boundary_energy_J_m2": {"r²SCAN": 2.389, "PBEsol": 2.46, "RPBE": 2.096}, "work_of_separation_J_m2": {"r²SCAN": 3.14, "PBEsol": 3.34, "RPBE": 2.26}, "agreement": "The methods agree on the sign of the boundary's energy, and span 15% of r²SCAN's value. The methods agree on the sign of the work of separation, and span 34% of r²SCAN's value.", "r²SCAN_plain_faces": {"about": "r²SCAN relaxed the perfect crystal's slab, 14 Å thick or more and in its smallest repeat, at the flat cut on this plane that the potential found weakest. Where the grains' planes differ, it's the mean of their two slabs. They weren't rebuilt, and here lie well above the faces that the boundary's own cut leaves. The work to those faces is the work of that cleaving less the boundary's energy.", "work_of_cleaving_the_perfect_crystal_J_m2": 5.93, "work_of_separation_to_those_faces_J_m2": 3.54}, "r²SCAN_form": {"about": "A bond joins unlike atoms within 2.64 Å, so any between like atoms go uncounted. An atom is disturbed if its nearest shells, of twelve or more atoms, lie, as a root mean square, over a tenth of the shortest bond from their places in either grain. A hole's radius is the distance from its middle to the nearest nucleus. Counts are for one boundary.", "excess_volume_A3_per_A2": 0.42, "repeat_in_coincidence_cells": 1, "repeat's_area_A2": 21.9, "the_boundary's_plane_is": "a mirror", "disturbed_atoms_per_nm2": 45.6, "net_bonds_missing_per_nm2": 9.1, "bonds_cut_in_separation_per_nm2": 29.6, "shortest_distances_A": {"bicrystal": {"N–N": 2.4, "N–Ti": 1.99, "Ti–Ti": 2.5}, "bulk": {"N–N": 2.99, "N–Ti": 2.12, "Ti–Ti": 2.99}}, "roomiest_hole's_radius_A": {"bicrystal": 1.92, "bulk": 1.83}}, "r²SCAN_sites": {"about": "The 8 most disturbed of the boundary's unlike sites, and then the bulk's.", "columns": ["element", "height_over_the_boundary_A", "in_each_repeat", "bonds", "shortest_bond_A", "mean_bond_A", "voronoi_volume_A3", "bader_charge_e"], "rows": [["N", 0.0, 1, 6, 2.2, 2.24, 11.8, -1.75], ["Ti", 0.0, 1, 6, 2.17, 2.23, 11.7, 1.65], ["Ti", 1.25, 2, 5, 2.0, 2.1, 10.4, 1.57], ["N", 1.2, 2, 5, 1.99, 2.09, 10.1, -1.63], ["Ti", 1.82, 2, 6, 2.04, 2.15, 10.0, 1.87], ["N", 1.9, 2, 6, 2.05, 2.14, 9.8, -1.82], ["N", 2.8, 2, 6, 2.0, 2.11, 9.3, -1.84], ["Ti", 2.79, 2, 6, 1.99, 2.1, 9.2, 1.9], ["Ti", "bulk", null, 6, 2.12, 2.12, 9.5, 1.83], ["N", "bulk", null, 6, 2.12, 2.12, 9.5, -1.83]]}, "r²SCAN_other_forms": [{"repeat_in_coincidence_cells": 4, "boundary_energy_J_m2": 2.556, "excess_volume_A3_per_A2": 0.51}, {"repeat_in_coincidence_cells": 1, "boundary_energy_J_m2": 2.633, "excess_volume_A3_per_A2": 0.86}], "r²SCAN_structure": {"about": "The relaxed bicrystal, in Cartesian Å. One boundary lies at z = 13.38, and the other at about 0.", "cell": [[2.993, 0.0, 0.0], [0.0, 7.33, 0.0], [0.0, 0.0, 26.757]], "atoms": ["N 0.75 0.25 0.00", "Ti 0.75 3.87 0.00", "N 2.24 4.88 1.20", "Ti 2.24 1.26 1.25", "Ti 0.75 6.13 1.82", "N 0.75 2.50 1.90", "Ti 2.24 3.67 2.79", "N 2.24 7.32 2.80", "N 0.75 4.91 3.65", "Ti 0.75 1.23 3.70", "Ti 2.24 6.13 4.49", "N 2.24 2.45 4.55", "N 0.75 7.33 5.40", "Ti 0.75 3.67 5.42", "N 2.24 4.90 6.24", "Ti 2.24 1.24 6.26", "Ti 0.75 6.09 7.12", "N 0.75 2.43 7.14", "Ti 2.24 3.66 7.96", "N 2.24 0.00 7.98", "N 0.75 4.88 8.83", "Ti 0.75 1.20 8.89", "Ti 2.24 6.10 9.68", "N 2.24 2.42 9.73", "N 0.75 0.01 10.58", "Ti 0.75 3.66 10.59", "N 2.24 4.83 11.47", "Ti 2.24 1.20 11.56", "Ti 0.75 6.07 12.13", "N 0.75 2.45 12.18", "N 2.24 7.08 13.38", "Ti 2.24 3.46 13.38", "N 0.75 2.45 14.58", "Ti 0.75 6.07 14.63", "Ti 2.24 1.20 15.20", "N 2.24 4.83 15.28", "Ti 0.75 3.66 16.16", "N 0.75 0.01 16.18", "N 2.24 2.42 17.03", "Ti 2.24 6.10 17.08", "Ti 0.75 1.20 17.87", "N 0.75 4.88 17.93", "N 2.24 0.00 18.78", "Ti 2.24 3.66 18.79", "N 0.75 2.43 19.62", "Ti 0.75 6.09 19.64", "Ti 2.24 1.24 20.50", "N 2.24 4.90 20.52", "Ti 0.75 3.67 21.34", "N 0.75 7.33 21.35", "N 2.24 2.45 22.21", "Ti 2.24 6.13 22.26", "Ti 0.75 1.23 23.06", "N 0.75 4.91 23.11", "N 2.24 7.32 23.96", "Ti 2.24 3.67 23.97", "N 0.75 2.50 24.85", "Ti 0.75 6.13 24.94", "Ti 2.24 1.26 25.51", "N 2.24 4.88 25.55"]}, "run_times": ["search for the boundary's low forms, on the learned potential NEP89 (in LAMMPS) and the learned potential PET-MAD, 2 runs: 443 to 690 s each on 16 vCPUs (AMD EPYC).", "r²SCAN relaxation of the bulk, in our DFT code (2 atoms): 16 s on 16 vCPUs (AMD EPYC).", "r²SCAN relaxation of one form of the boundary, with single points of it and of the perfect crystal, in our DFT code, 4 runs (56 to 116 atoms): 131 to 404 s each on 16 vCPUs (AMD EPYC).", "r²SCAN relaxation of one form of the boundary, with single points of it and of the perfect crystal, in our DFT code (236 atoms): 488 s on 32 vCPUs (AMD EPYC).", "choice of the supercell (240 atoms): 2 s on 16 vCPUs (AMD EPYC).", "r²SCAN relaxation of the boundary's supercell, in our DFT code, 2 runs (240 atoms): 41 to 133 s each on 32 vCPUs (AMD EPYC).", "search for the weakest cut, on the learned potential PET-MAD, 2 runs (60 to 120 atoms): 44 to 83 s each on 16 vCPUs (AMD EPYC).", "r²SCAN relaxation and single point of the cleaved cell, in our DFT code (60 atoms): 379 s on 16 vCPUs (AMD EPYC).", "r²SCAN single points of the bicrystal and the perfect crystal, in our DFT code, 2 runs (30 atoms): 433 to 462 s each on 16 vCPUs (AMD EPYC).", "search for the weakest cut, by annealing on broken bonds and then on the learned potential PET-MAD, 2 runs (60 to 120 atoms): 135 to 175 s each on 16 vCPUs (AMD EPYC).", "r²SCAN relaxation and single point of the cleaved cell, in our DFT code, 2 runs (34 to 120 atoms): 43 to 69 s each on one H100.", "PBEsol relaxation of the bulk, in our DFT code (2 atoms): 14 s on 16 vCPUs (AMD EPYC).", "PBEsol single points of the bicrystal and the perfect crystal, in our DFT code (30 atoms): 201 s on 16 vCPUs (AMD EPYC).", "PBEsol single point of the cleaved cell, in our DFT code (120 atoms): 29 s on one H100.", "RPBE relaxation of the bulk, in our DFT code (2 atoms): 17 s on 16 vCPUs (AMD EPYC).", "RPBE single points of the bicrystal and the perfect crystal, in our DFT code (30 atoms): 260 s on 16 vCPUs (AMD EPYC).", "RPBE single point of the cleaved cell, in our DFT code (120 atoms): 35 s on one H100.", "r²SCAN single points of the bicrystal and the perfect crystal, in our DFT code, in which at least one calculation stopped for want of memory: 1,363 s on 32 vCPUs (AMD EPYC).", "r²SCAN single points of the bicrystal and the perfect crystal, in our DFT code (236 atoms): 5,505 s on 32 vCPUs (Intel Xeon).", "search for the perfect crystal's weakest flat cut, on the learned potential PET-MAD (34 atoms): 24 s on 8 vCPUs (Intel Xeon)."]}